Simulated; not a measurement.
{"material": "F-43m InSb(110) on Pbcn AlTaO₄(010)", "family": "junctions of semiconductors and insulators", "design": {"substrate": "AlTaO4", "film": "InSb", "fit": 1}, "method": "One abrupt interface between two stoichiometric slabs in vacuum, at 0 K, with the film strained to the substrate. Indices are on the axes of each space group's standard setting. Each crystal was relaxed beforehand in r²SCAN+rVV10 in VASP. The learned potential PET-MAD ranked its faces and endings, and with D3 chose the arrangement, and but for magnetic metals and some other magnets set the film's thinning and inner displacements and each slab's far face, which DFT holds as they are. r²SCAN+rVV10 in our DFT code (PAW, 480 eV, dipole correction) relaxed up to 6 Å on each side of the interface, and the same atoms of each slab alone, for up to three pairs of endings. The values are those of the pair with the highest work of separation less the cost of its two cuts, which is the potential's less what the bare slabs gain in DFT. Band edges are those of the unstrained bulk crystals in HSE06, plus any spin–orbit shift from r²SCAN in VASP, lined up by the atoms' potentials in each slab's middle, and followed to the interface along any field there.", "check_against_measurements": {"summary": "The valence offsets were compared with published measurements on 103 pairs, whatever face was measured, and the conduction offsets on 40, many of them derived from measured gaps. They were 0.91 and 0.93 eV off (root mean square). Half of the valence offsets were within 0.38 eV, but 19 missed by over 1 eV, and the worst by 3.9 eV. Sorted afterwards, those with a face that is said to be made neutral by a partly filled plane, or with a warning of a field, did no better than predicting no change, and those with a gap of over 6 eV were about 1.2 eV off. The work and the dipole are unchecked. About a fifth of the library was added after this comparison: most of its magnets, ordered alloys and semimetals, every crystal of over 24 atoms, and those with Pr, Nd or a noble gas.", "properties": {"valence offset": {"bar": "missed, with a mean error in a change of 0.92 eV, against a bar of 0.35 and 1.76 for predicting no change", "least_change_taken_as_resolved": "0.95 eV"}, "conduction offset": {"bar": "missed, with a mean error in a change of 0.70 eV, against a bar of 0.35 and 1.42 for predicting no change", "least_change_taken_as_resolved": "0.95 eV"}}}, "known_limit": "Our DFT code often warns that a k-mesh, which is shifted off Γ, lacks the crystal's symmetry. For 107 bulk crystals with that warning, the HSE06 gaps were within 0.1 eV of VASP's. Its effect on the slabs is untested.", "warnings": ["Nothing tests how far the two crystals would react in time, or whether this interface could be grown. Other faces, endings or oxygen contents can give very different values."], "caution": "Some of these results are doubtful; see the notes after them.", "substrate": {"formula": "AlTaO4", "space_group": "Pbcn", "lattice_lengths_A": [4.462, 11.259, 4.749], "face": "(010)", "cells_in_the_ending": 1, "outer_planes_before_relaxing": "AlO₂, TaO₂ at 1.4 Å, TaO₂ at 2.9 Å", "on_the_relaxed_bare_face": "each element's outermost atom lies at a depth of 0.0 Å for O, 0.4 Å for Al and 1.2 Å for Ta", "hse06_gap_eV": 4.98, "r2scan_rvv10_gap_without_spin_orbit_coupling_eV": 3.94, "spin_orbit_coupling_included": true, "bare_ionisation_energy_eV": 7.74, "bare_electron_affinity_eV": 2.75}, "film": {"formula": "InSb", "space_group": "F-43m", "lattice_lengths_A": [6.528, 6.528, 6.528], "face": "(110)", "cells_in_the_ending": 1, "outer_planes_before_relaxing": "InSb, InSb at 2.3 Å", "on_the_relaxed_bare_face": "each element's outermost atom lies at a depth of 0.0 Å for Sb and 0.8 Å for In", "note": "The lattice lengths are the unstrained crystal's, and the bare levels the strained film's.", "hse06_gap_eV": 0.09, "r2scan_rvv10_gap_without_spin_orbit_coupling_eV": 0.09, "spin_orbit_coupling_included": true, "bare_ionisation_energy_eV": 4.68, "bare_electron_affinity_eV": 4.59}, "fit": "2 cells of InSb(110) on 3 of AlTaO₄(010), with [1-10] along [001], in 63.6 Å² and 184 atoms; the film is strained by +2.9% and +2.5% in the plane and −1.8% along its normal", "values": {"valence_offset_eV": 2.96, "conduction_offset_eV": -1.94, "work_of_separation_J_per_m2": 0.47, "shortest_distance_across_A": 2.38, "interface_dipole_eV": -0.1, "alignment": "straddling (type I), with the lower conduction edge in InSb and the higher valence edge in InSb"}, "standard_errors": {}, "definitions": {"valence_offset_eV": "The film's valence edge less the substrate's.", "conduction_offset_eV": "The film's conduction edge less the substrate's.", "work_of_separation_J_per_m2": "The energy to part the interface into two relaxed slabs, with the film still strained.", "shortest_distance_across_A": "The shortest distance between an atom of the substrate and one of the film.", "interface_dipole_eV": "How far joining raises the film's levels against the substrate's, from where a common vacuum level puts them."}, "search": ["the learned potential PET-MAD, with D3's dispersion, relaxed 32 placings, and has a work of separation of 0.50 J/m² for this one", "AlTaO₄ ends, before relaxing and in one cell of its face, in AlO₂, TaO₂ at 1.4 Å, TaO₂ at 2.9 Å", "InSb ends, before relaxing and in one cell of its face, in InSb, InSb at 2.3 Å"], "other_endings": [], "bonding": "shortest distance across 2.38 Å (In–O, the film's atom first); contacts within 1.17 times their covalent radii and 0.7 Å of both atoms' shortest: In–O 3.1 per nm² at 2.38–2.42 Å, Sb–Al 3.1 per nm² at 2.68–2.79 Å", "structure": {"cell_A": [[0.0, 4.749, 0.0], [-13.388, 0.0, 0.0], [0.0, 0.0, 57.6]], "symbols": "O O Al Ta O O O O Ta Al O O O O Al Ta O O O O Ta Al O O O O Al Ta O O O O Ta Al O O O O Al Ta O O O O Ta Al O O O O Al Ta O O O O Ta Al O O O O Al Ta O O O O Ta Al O O O O Al Ta O O O O Ta Al O O O O Al Ta O O O O Ta Al O O O O Al Ta O O O O Ta Al O O O O Al Ta O O O O Ta Al O O O O Al Ta O O O O Ta Al O O O O Al Ta O O O O Ta Al O O In Sb In Sb In Sb In Sb In Sb In Sb In Sb In Sb In Sb In Sb In Sb In Sb In Sb In Sb In Sb In Sb In Sb In Sb In Sb In Sb", "substrate_atoms": 144, "positions_from_the_learned_potential_A": [[-7.74, 4.62, 6.73], [-5.64, 2.5, 6.73], [-8.92, 1.19, 7.09], [-6.69, 3.56, 7.91], [-7.96, 2.09, 8.27], [-5.43, 0.29, 8.27], [-7.69, 4.4, 9.65], [-5.7, 2.72, 9.65], [-8.93, 1.19, 9.95], [-6.69, 3.56, 11.02], [-7.74, 2.02, 11.16], [-5.65, 0.36, 11.16], [-5.66, 2.74, 12.43], [-7.73, 4.39, 12.43], [-6.69, 1.19, 12.52], [-8.93, 3.56, 13.69], [-5.68, 0.39, 13.9], [-7.7, 1.99, 13.9], [-5.47, 2.76, 15.31], [-7.91, 4.36, 15.31], [-6.69, 1.19, 15.53], [-8.93, 3.56, 16.69], [-5.5, 0.36, 16.78], [-7.89, 2.01, 16.78], [-7.89, 4.39, 18.06], [-5.5, 2.74, 18.06], [-8.93, 1.19, 18.15], [-6.69, 3.56, 19.32], [-7.91, 1.99, 19.53], [-5.47, 0.39, 19.53], [-7.7, 4.36, 20.94], [-5.68, 2.76, 20.94], [-8.93, 1.19, 21.16], [-6.69, 3.56, 22.32], [-7.73, 2.01, 22.41], [-5.66, 0.36, 22.41], [-5.64, 2.76, 23.72], [-7.72, 4.39, 23.68], [-6.68, 1.2, 23.77], [-8.94, 3.56, 24.86], [-5.7, 0.41, 25.18], [-7.7, 2.01, 25.13], [-5.48, 2.76, 26.61], [-7.95, 4.4, 26.57], [-6.71, 1.22, 26.78], [-8.94, 3.51, 27.73], [-5.62, 0.33, 27.95], [-7.85, 2.14, 28.22], [-3.28, 4.62, 6.73], [-1.18, 2.5, 6.73], [-4.46, 1.19, 7.09], [-2.23, 3.56, 7.91], [-3.5, 2.09, 8.27], [-0.96, 0.29, 8.27], [-3.22, 4.4, 9.65], [-1.24, 2.72, 9.65], [-4.46, 1.19, 9.95], [-2.23, 3.56, 11.02], [-3.27, 2.02, 11.16], [-1.19, 0.36, 11.16], [-1.19, 2.74, 12.43], [-3.27, 4.39, 12.43], [-2.23, 1.19, 12.52], [-4.46, 3.56, 13.69], [-1.22, 0.39, 13.9], [-3.24, 1.99, 13.9], [-1.01, 2.76, 15.31], [-3.45, 4.36, 15.31], [-2.23, 1.19, 15.53], [-4.46, 3.56, 16.69], [-1.04, 0.36, 16.78], [-3.42, 2.01, 16.78], [-3.42, 4.39, 18.06], [-1.04, 2.74, 18.06], [-4.46, 1.19, 18.15], [-2.23, 3.56, 19.32], [-3.45, 1.99, 19.53], [-1.01, 0.39, 19.53], [-3.24, 4.36, 20.94], [-1.22, 2.76, 20.94], [-4.46, 1.19, 21.16], [-2.23, 3.56, 22.32], [-3.27, 2.01, 22.41], [-1.19, 0.36, 22.41], [-1.2, 2.74, 23.72], [-3.27, 4.4, 23.72], [-2.21, 1.18, 23.81], [-4.45, 3.58, 24.94], [-1.23, 0.37, 25.21], [-3.23, 2.03, 25.21], [-0.95, 2.72, 26.66], [-3.5, 4.44, 26.64], [-2.25, 1.22, 26.89], [-4.51, 3.57, 27.9], [-1.19, 0.26, 28.22], [-3.27, 2.22, 28.08], [-12.21, 4.62, 6.73], [-10.1, 2.5, 6.73], [-13.39, 1.19, 7.09], [-11.16, 3.56, 7.91], [-12.42, 2.09, 8.27], [-9.89, 0.29, 8.27], [-12.15, 4.4, 9.65], [-10.16, 2.72, 9.65], [-0.0, 1.19, 9.95], [-11.16, 3.56, 11.02], [-12.2, 2.02, 11.16], [-10.11, 0.36, 11.16], [-10.12, 2.74, 12.43], [-12.19, 4.39, 12.43], [-11.16, 1.19, 12.52], [0.0, 3.56, 13.69], [-10.15, 0.39, 13.9], [-12.17, 1.99, 13.9], [-9.94, 2.76, 15.31], [-12.38, 4.36, 15.31], [-11.16, 1.19, 15.53], [0.0, 3.56, 16.69], [-9.96, 0.36, 16.78], [-12.35, 2.01, 16.78], [-12.35, 4.39, 18.06], [-9.96, 2.74, 18.06], [0.0, 1.19, 18.15], [-11.16, 3.56, 19.32], [-12.38, 1.99, 19.53], [-9.94, 0.39, 19.53], [-12.17, 4.36, 20.94], [-10.15, 2.76, 20.94], [0.0, 1.19, 21.16], [-11.16, 3.56, 22.32], [-12.19, 2.01, 22.41], [-10.12, 0.36, 22.41], [-10.12, 2.72, 23.67], [-12.21, 4.37, 23.72], [-11.19, 1.18, 23.79], [-13.38, 3.53, 24.95], [-10.15, 0.33, 25.15], [-12.15, 1.99, 25.18], [-9.86, 2.62, 26.51], [-12.41, 4.41, 26.61], [-11.09, 1.09, 26.88], [-13.3, 3.55, 27.91], [-10.06, 0.07, 28.14], [-12.13, 2.12, 28.0], [-10.59, 3.52, 50.07], [-9.26, 1.14, 50.87], [-1.05, 1.14, 48.44], [-12.82, 3.51, 48.37], [-11.05, 3.51, 46.13], [-9.43, 1.14, 46.13], [-1.01, 1.14, 43.86], [-12.77, 3.51, 43.86], [-11.05, 3.51, 41.6], [-9.43, 1.14, 41.6], [-1.01, 1.14, 39.33], [-12.77, 3.51, 39.33], [-11.05, 3.51, 37.06], [-9.43, 1.14, 37.06], [-1.01, 1.14, 34.8], [-12.77, 3.51, 34.8], [-10.97, 3.45, 32.55], [-9.34, 1.1, 32.4], [-1.05, 0.99, 30.34], [-12.98, 3.41, 30.58], [-3.89, 3.52, 50.07], [-2.56, 1.14, 50.87], [-7.75, 1.14, 48.44], [-6.13, 3.51, 48.37], [-4.36, 3.51, 46.13], [-2.73, 1.14, 46.13], [-7.71, 1.14, 43.86], [-6.08, 3.51, 43.86], [-4.36, 3.51, 41.6], [-2.73, 1.14, 41.6], [-7.71, 1.14, 39.33], [-6.08, 3.51, 39.33], [-4.36, 3.51, 37.06], [-2.73, 1.14, 37.06], [-7.71, 1.14, 34.8], [-6.08, 3.51, 34.8], [-4.3, 3.54, 32.66], [-2.78, 1.16, 32.6], [-7.3, 1.33, 30.31], [-5.78, 3.63, 30.36]], "relaxed_positions_A": [[-7.74, 4.62, 6.73], [-5.64, 2.5, 6.73], [-8.92, 1.19, 7.09], [-6.69, 3.56, 7.91], [-7.96, 2.09, 8.27], [-5.43, 0.29, 8.27], [-7.69, 4.4, 9.65], [-5.7, 2.72, 9.65], [-8.93, 1.19, 9.95], [-6.69, 3.56, 11.02], [-7.74, 2.02, 11.16], [-5.65, 0.36, 11.16], [-5.66, 2.74, 12.43], [-7.73, 4.39, 12.43], [-6.69, 1.19, 12.52], [-8.93, 3.56, 13.69], [-5.68, 0.39, 13.9], [-7.7, 1.99, 13.9], [-5.47, 2.76, 15.31], [-7.91, 4.36, 15.31], [-6.69, 1.19, 15.53], [-8.93, 3.56, 16.69], [-5.5, 0.36, 16.78], [-7.89, 2.01, 16.78], [-7.89, 4.39, 18.06], [-5.5, 2.74, 18.06], [-8.93, 1.19, 18.15], [-6.69, 3.56, 19.32], [-7.91, 1.99, 19.53], [-5.47, 0.39, 19.53], [-7.7, 4.36, 20.94], [-5.68, 2.76, 20.94], [-8.93, 1.19, 21.16], [-6.69, 3.56, 22.32], [-7.73, 2.01, 22.41], [-5.66, 0.36, 22.41], [-5.64, 2.75, 23.7], [-7.73, 4.4, 23.67], [-6.67, 1.19, 23.78], [-8.93, 3.56, 24.86], [-5.7, 0.4, 25.17], [-7.69, 2.01, 25.13], [-5.48, 2.76, 26.59], [-7.95, 4.4, 26.56], [-6.72, 1.23, 26.8], [-8.93, 3.51, 27.73], [-5.61, 0.32, 27.93], [-7.84, 2.14, 28.21], [-3.28, 4.62, 6.73], [-1.18, 2.5, 6.73], [-4.46, 1.19, 7.09], [-2.23, 3.56, 7.91], [-3.5, 2.09, 8.27], [-0.96, 0.29, 8.27], [-3.22, 4.4, 9.65], [-1.24, 2.72, 9.65], [-4.46, 1.19, 9.95], [-2.23, 3.56, 11.02], [-3.27, 2.02, 11.16], [-1.19, 0.36, 11.16], [-1.19, 2.74, 12.43], [-3.27, 4.39, 12.43], [-2.23, 1.19, 12.52], [-4.46, 3.56, 13.69], [-1.22, 0.39, 13.9], [-3.24, 1.99, 13.9], [-1.01, 2.76, 15.31], [-3.45, 4.36, 15.31], [-2.23, 1.19, 15.53], [-4.46, 3.56, 16.69], [-1.04, 0.36, 16.78], [-3.42, 2.01, 16.78], [-3.42, 4.39, 18.06], [-1.04, 2.74, 18.06], [-4.46, 1.19, 18.15], [-2.23, 3.56, 19.32], [-3.45, 1.99, 19.53], [-1.01, 0.39, 19.53], [-3.24, 4.36, 20.94], [-1.22, 2.76, 20.94], [-4.46, 1.19, 21.16], [-2.23, 3.56, 22.32], [-3.27, 2.01, 22.41], [-1.19, 0.36, 22.41], [-1.19, 2.74, 23.71], [-3.27, 4.4, 23.7], [-2.22, 1.19, 23.83], [-4.45, 3.58, 24.94], [-1.23, 0.37, 25.21], [-3.24, 2.03, 25.2], [-0.95, 2.72, 26.65], [-3.5, 4.43, 26.62], [-2.24, 1.21, 26.9], [-4.51, 3.57, 27.89], [-1.2, 0.25, 28.21], [-3.27, 2.23, 28.08], [-12.21, 4.62, 6.73], [-10.1, 2.5, 6.73], [-13.39, 1.19, 7.09], [-11.16, 3.56, 7.91], [-12.42, 2.09, 8.27], [-9.89, 0.29, 8.27], [-12.15, 4.4, 9.65], [-10.16, 2.72, 9.65], [-0.0, 1.19, 9.95], [-11.16, 3.56, 11.02], [-12.2, 2.02, 11.16], [-10.11, 0.36, 11.16], [-10.12, 2.74, 12.43], [-12.19, 4.39, 12.43], [-11.16, 1.19, 12.52], [0.0, 3.56, 13.69], [-10.15, 0.39, 13.9], [-12.17, 1.99, 13.9], [-9.94, 2.76, 15.31], [-12.38, 4.36, 15.31], [-11.16, 1.19, 15.53], [0.0, 3.56, 16.69], [-9.96, 0.36, 16.78], [-12.35, 2.01, 16.78], [-12.35, 4.39, 18.06], [-9.96, 2.74, 18.06], [0.0, 1.19, 18.15], [-11.16, 3.56, 19.32], [-12.38, 1.99, 19.53], [-9.94, 0.39, 19.53], [-12.17, 4.36, 20.94], [-10.15, 2.76, 20.94], [0.0, 1.19, 21.16], [-11.16, 3.56, 22.32], [-12.19, 2.01, 22.41], [-10.12, 0.36, 22.41], [-10.12, 2.71, 23.66], [-12.21, 4.37, 23.7], [-11.18, 1.18, 23.81], [-13.38, 3.53, 24.95], [-10.15, 0.33, 25.14], [-12.16, 1.99, 25.17], [-9.85, 2.63, 26.51], [-12.41, 4.4, 26.6], [-11.09, 1.09, 26.89], [-13.31, 3.55, 27.9], [-10.05, 0.07, 28.15], [-12.14, 2.11, 27.97], [-10.66, 3.53, 50.12], [-9.33, 1.15, 50.92], [-1.12, 1.15, 48.49], [-12.9, 3.53, 48.42], [-11.13, 3.52, 46.18], [-9.5, 1.15, 46.18], [-1.09, 1.15, 43.91], [-12.85, 3.52, 43.91], [-11.13, 3.52, 41.64], [-9.5, 1.15, 41.64], [-1.09, 1.15, 39.38], [-12.85, 3.52, 39.38], [-11.13, 3.52, 37.11], [-9.5, 1.15, 37.11], [-1.09, 1.15, 34.85], [-12.85, 3.52, 34.85], [-11.04, 3.47, 32.61], [-9.41, 1.11, 32.44], [-1.04, 1.03, 30.46], [-12.97, 3.45, 30.56], [-3.97, 3.53, 50.12], [-2.63, 1.15, 50.92], [-7.82, 1.15, 48.49], [-6.2, 3.53, 48.42], [-4.43, 3.52, 46.18], [-2.81, 1.15, 46.18], [-7.78, 1.15, 43.91], [-6.15, 3.52, 43.91], [-4.43, 3.52, 41.64], [-2.81, 1.15, 41.64], [-7.78, 1.15, 39.38], [-6.15, 3.52, 39.38], [-4.43, 3.52, 37.11], [-2.81, 1.15, 37.11], [-7.78, 1.15, 34.85], [-6.15, 3.52, 34.85], [-4.38, 3.57, 32.72], [-2.86, 1.18, 32.62], [-7.36, 1.23, 30.4], [-5.81, 3.55, 30.35]], "largest_force_eV_per_A": 0.037}, "notes_on_the_results": {"warnings": ["r²SCAN inverts InSb's bands, at least with spin–orbit coupling, so its shifts are those of its p and s levels at Γ, which were told apart once beforehand. Its edges are less sure for that."]}, "run_times": ["structure search with the learned potential PET-MAD and D3 (184 atoms): 406 s on 16 vCPUs (AMD EPYC).", "r²SCAN+rVV10 potentials and edges of a bulk crystal in our DFT code, 2 runs (2 to 24 atoms): 5 to 7 s each on 16 vCPUs (AMD EPYC).", "HSE06 band edges of a bulk crystal in our DFT code (24 atoms): 12 s on 60 vCPUs (AMD EPYC).", "HSE06 band edges of a bulk crystal in our DFT code (2 atoms): 6 s on 16 vCPUs (AMD EPYC).", "r²SCAN+rVV10 relaxation of a slab in our DFT code, 3 runs (40 to 184 atoms): 40 to 1,157 s each on 16 vCPUs (AMD EPYC).", "r²SCAN+rVV10 single point of a slab in our DFT code, 3 runs (40 to 184 atoms): 38 to 202 s each on 16 vCPUs (AMD EPYC)."]}